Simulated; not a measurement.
{"title": "Ordered monolayers of R–SO₃H (R = phenyl) on bare Co(0001)", "method": "Plane-wave PAW DFT in VASP 6.6.1, at 0 K with no vibrations. rev-vdW-DF2 relaxed the structures, and r²SCAN+rVV10, optB88-vdW and BEEF-vdW are single points on those. The three vdW-DFs use VASP's recommended PAW datasets at 500 eV, and r²SCAN+rVV10 harder ones at 600 eV. The single points have real-space projectors, a dipole correction and on a metal a finer mesh of k-points than the relaxations. Smearing is Gaussian, of 0.15 eV on a metal and otherwise 0.03, and energies are extrapolated to none. At each density, rigid molecules with extended chains were packed from random starts, the learned potential PET-MAD-S with D3 relaxed and varied the best of those, and DFT relaxed the lowest few. The free molecule is the lowest of up to four conformers, with its chain extended. Further searches started with a ring lying flat on the face, and at each density also with an upright molecule beside it. That one had to stay bound to the face. The face is a ferromagnet, with collinear spins.", "known_errors": "This kind of calculation missed our marks against measured monolayers, each of which was compared at its measured density, or else at the one with the lowest energy per molecule. For 33 layers the change of work function was off by 0.5 to 0.6 eV (69 to 87%, by the functional), mostly too negative, which is about as poor as guessing one value. Only 8 of those were measured from a clean face, and there rev-vdW-DF2 was off by 0.4 eV (56%). The tilts of 22 were off by 23° (109%), mostly too large. The thicknesses of 13 were off by 18%, and the densities of 18 by 19%, both mostly too small. The energies are unchecked. A second, harder search of 55 random layers found a packing over 0.1 eV lower for 3 of them, by up to 0.3 eV (16%). It moved their changes of work function, which depend strongly on the packing, by about 0.14 eV (12%) on average, and by up to 1.6 eV. Finer k-points moved 16 layers' energies by at most 0.02 eV (0.3% on average). The layer is a perfect crystal with at most three molecules in its cell, on a flat face. So small a cell can space the heads unevenly, which overstates a layer's crowding. A real layer has disordered chains, domains and pinholes, and may rebuild the face, as thiolates do on Cu, Ag and Au by binding adatoms. The search started from the stated form of the head, with acidic protons free to move, so another form may be lower. No barrier to forming the layer, or to its falling apart, was calculated. The energies leave out the entropy that a gas loses on binding, and any solvent, so they don't by themselves say which density forms. ", "face": {"name": "bare Co(0001)", "made": "The slab was cut from the bulk crystal, with 4 atomic layers. The lowest 2 are held at the bulk's places. It keeps the lattice constants of r²SCAN+rVV10, and was relaxed again in each layer's own cell."}, "molecule": {"formula": "C₆H₆O₃S", "smiles": "OS(=O)(=O)c1ccccc1", "R": "phenyl"}, "equation": "R–SO₃H → RSO₃* + ½ H₂", "notation": "* marks what is on the face, and a negative energy is downhill from the clean face and the gas. A tilt is from the face's normal, and the thickness runs from the clean face's highest atom to each molecule's highest, both other than H, and is averaged over the cell's molecules. The change of work function is that of the vacuum level over the face, against that under the slab. The change of moment is the whole cell's spin less the clean slab's, and is uncertain by about 0.2 μB, a third of a thiolate's.", "layers": [{"molecules_per_nm²": 4.76, "area_per_molecule_Å²": 21.0, "molecules_in_the_cell": 2, "k_points": "5×8, and 4×6 in r²SCAN+rVV10", "energy_of_the_equation_per_molecule_eV": {"rev-vdW-DF2": -1.63, "r²SCAN+rVV10": -1.85, "optB88-vdW": -1.88, "BEEF-vdW": -1.06}, "energy_per_area_in_rev-vdW-DF2_eV_per_nm²": -7.7, "change_of_work_function_eV": {"rev-vdW-DF2": -2.73, "r²SCAN+rVV10": -2.82, "optB88-vdW": -2.67, "BEEF-vdW": -2.54}, "change_of_moment_per_molecule_μB": {"rev-vdW-DF2": -0.1, "r²SCAN+rVV10": 0.1, "optB88-vdW": -0.2, "BEEF-vdW": -0.1}, "work_function_of_the_clean_slab_eV": {"rev-vdW-DF2": 5.23, "r²SCAN+rVV10": 5.14, "optB88-vdW": 5.23, "BEEF-vdW": 5.14}, "tilt_of_each_tail_degrees": [0, 2], "thickness_Å": 7.0, "each_molecule's_bonds_to_the_face_Å": ["O–Co 2.12, O–Co 2.14, O–Co 2.14", "O–Co 2.12, O–Co 2.13, O–Co 2.14"], "packings_relaxed_with_the_potential": 80, "DFT's_other_packings_above_it_eV_per_molecule": [0.17]}, {"molecules_per_nm²": 3.81, "area_per_molecule_Å²": 26.3, "molecules_in_the_cell": 2, "k_points": "5×7, and 4×5 in r²SCAN+rVV10", "energy_of_the_equation_per_molecule_eV": {"rev-vdW-DF2": -1.63, "r²SCAN+rVV10": -1.83, "optB88-vdW": -1.85, "BEEF-vdW": -1.18}, "energy_per_area_in_rev-vdW-DF2_eV_per_nm²": -6.2, "change_of_work_function_eV": {"rev-vdW-DF2": -2.61, "r²SCAN+rVV10": -2.69, "optB88-vdW": -2.59, "BEEF-vdW": -2.41}, "change_of_moment_per_molecule_μB": {"rev-vdW-DF2": -0.1, "r²SCAN+rVV10": 0.3, "optB88-vdW": -0.1, "BEEF-vdW": 0.0}, "work_function_of_the_clean_slab_eV": {"rev-vdW-DF2": 5.23, "r²SCAN+rVV10": 5.11, "optB88-vdW": 5.24, "BEEF-vdW": 5.14}, "tilt_of_each_tail_degrees": [2, 4], "thickness_Å": 7.1, "each_molecule's_bonds_to_the_face_Å": ["O–Co 2.10, O–Co 2.11, O–Co 2.12", "O–Co 2.08, O–Co 2.10, O–Co 2.14"], "packings_relaxed_with_the_potential": 78, "DFT's_other_packings_above_it_eV_per_molecule": [0.03, 0.03, 0.16]}, {"molecules_per_nm²": 3.17, "area_per_molecule_Å²": 31.5, "molecules_in_the_cell": 2, "k_points": "4×7, and 3×5 in r²SCAN+rVV10", "energy_of_the_equation_per_molecule_eV": {"rev-vdW-DF2": -2.14, "r²SCAN+rVV10": -2.15, "optB88-vdW": -2.17, "BEEF-vdW": -1.06}, "energy_per_area_in_rev-vdW-DF2_eV_per_nm²": -6.8, "change_of_work_function_eV": {"rev-vdW-DF2": -0.66, "r²SCAN+rVV10": -0.7, "optB88-vdW": -0.62, "BEEF-vdW": -0.46}, "change_of_moment_per_molecule_μB": {"rev-vdW-DF2": -1.1, "r²SCAN+rVV10": -0.4, "optB88-vdW": -1.1, "BEEF-vdW": -0.9}, "work_function_of_the_clean_slab_eV": {"rev-vdW-DF2": 5.23, "r²SCAN+rVV10": 5.12, "optB88-vdW": 5.24, "BEEF-vdW": 5.14}, "tilt_of_each_tail_degrees": [89, 33], "thickness_Å": 5.3, "each_molecule's_bonds_to_the_face_Å": ["C–Co 1.98, C–Co 2.01, O–Co 2.01, O–Co 2.03, C–Co 2.04, C–Co 2.21, C–Co 2.24, C–Co 2.30, C–Co 2.41, C–Co 2.44", "O–Co 1.98, O–Co 2.14"], "packings_relaxed_with_the_potential": 80, "doubts": ["Some of these results are doubtful; see the notes after them."], "notes_on_the_results": {"doubts": ["A ring has leant over, and binds the metal through its own carbons, so its values are unlike an upright layer's, which in BEEF-vdW is often the lower."]}}], "between_the_densities": {"molecules_per_nm²_with_the_lowest_energy_per_molecule": {"rev-vdW-DF2": 3.17, "r²SCAN+rVV10": 3.17, "optB88-vdW": 3.17, "BEEF-vdW": 3.81}, "one_density_is_within_0.05_eV_of_the_lowest_in_every_method": false, "energy_of_each_added_molecule_eV": {"from 3.17 to 3.81 per nm²": {"rev-vdW-DF2": 0.9, "r²SCAN+rVV10": -0.2, "optB88-vdW": -0.2, "BEEF-vdW": -1.8}, "from 3.81 to 4.76 per nm²": {"rev-vdW-DF2": -1.6, "r²SCAN+rVV10": -1.9, "optB88-vdW": -2.0, "BEEF-vdW": -0.6}}, "note": "An added molecule's energy is a small difference between two layers, which magnifies their errors several times."}, "structure_of_one_layer": {"molecules_per_nm²": 4.76, "cell_Å": [[-0.0, 8.533, 0.0], [-4.927, 0.0, 0.0], [0.0, 0.0, 30.0]], "atoms_Å": ["Co -2.46 1.42 1.00 held", "Co -1.23 0.71 3.00 held", "Co -2.46 1.44 5.03", "Co -1.23 0.71 6.92", "Co -3.69 3.56 1.00 held", "Co -2.46 2.84 3.00 held", "Co -3.71 3.55 5.03", "Co -2.50 2.89 6.99", "Co 0.00 1.42 1.00 held", "Co -3.69 0.71 3.00 held", "Co 0.01 1.42 5.03", "Co -3.63 0.72 6.99", "Co -1.23 3.56 1.00 held", "Co 0.00 2.84 3.00 held", "Co -1.23 3.56 5.05", "Co -0.02 2.79 6.99", "Co -2.46 5.69 1.00 held", "Co -1.23 4.98 3.00 held", "Co -2.45 5.69 5.03", "Co -1.17 4.99 6.99", "Co -3.69 7.82 1.00 held", "Co -2.46 7.11 3.00 held", "Co -3.70 7.83 5.05", "Co -2.48 7.06 6.98", "Co 0.00 5.69 1.00 held", "Co -3.69 4.98 3.00 held", "Co 0.00 5.71 5.03", "Co -3.69 4.98 6.92", "Co -1.23 7.82 1.00 held", "Co 0.00 7.11 3.00 held", "Co -1.25 7.82 5.03", "Co -0.04 7.16 6.99", "O -3.19 0.62 9.08", "S -3.69 -0.72 9.49", "O -5.09 -0.94 9.08", "O -2.79 -1.82 9.05", "C -3.67 -0.74 11.25", "C -2.71 -1.51 11.92", "C -2.71 -1.51 13.32", "C -3.64 -0.75 14.02", "C -4.59 0.02 13.34", "C -4.61 0.03 11.94", "H -1.98 -2.09 11.35", "H -1.96 -2.10 13.85", "H -3.64 -0.75 15.12", "H -5.33 0.61 13.88", "H -5.35 0.61 11.39", "O -0.73 4.89 9.08", "S -1.24 3.56 9.49", "O -2.64 3.32 9.07", "O -0.33 2.46 9.06", "C -1.23 3.54 11.25", "C -2.16 2.76 11.93", "C -2.13 2.74 13.33", "C -1.17 3.48 14.02", "C -0.24 4.26 13.33", "C -0.26 4.29 11.93", "H -2.91 2.20 11.37", "H -2.86 2.14 13.87", "H -1.16 3.46 15.12", "H 0.51 4.84 13.87", "H 0.46 4.89 11.37"]}, "run_times": ["rev-vdW-DF2 relaxation of a molecule in VASP, with the learned potential PET-MAD-S choosing the steps (16 atoms): 421 s on 32 vCPUs (Intel Xeon).", "single points of a molecule in VASP, in rev-vdW-DF2, optB88-vdW, BEEF-vdW (16 atoms): 269 s on 32 vCPUs (AMD EPYC).", "single points of a molecule in VASP, in r²SCAN+rVV10 (16 atoms): 225 s on 32 vCPUs (AMD EPYC).", "rev-vdW-DF2 relaxation of a molecule in VASP, with the learned potential PET-MAD-S choosing the steps (2 atoms): 160 s on 8 vCPUs (AMD EPYC).", "single points of a molecule in VASP, in rev-vdW-DF2, optB88-vdW, BEEF-vdW (2 atoms): 206 s on 8 vCPUs (AMD EPYC).", "single points of a molecule in VASP, in r²SCAN+rVV10 (2 atoms): 183 s on 8 vCPUs (AMD EPYC).", "search over packings with the learned potential PET-MAD-S and D3, 5 runs (62 to 78 atoms): 197 to 1,288 s each on 32 vCPUs (AMD EPYC).", "rev-vdW-DF2 relaxation in VASP, with the learned potential PET-MAD-S choosing the steps, 8 runs (62 to 78 atoms): 2,615 to 8,763 s each on 32 vCPUs (AMD EPYC, Intel Xeon).", "rev-vdW-DF2 relaxation in VASP, with the learned potential PET-MAD-S choosing the steps, 16 runs (24 to 48 atoms): 2,000 to 9,720 s each on 16 vCPUs (AMD EPYC, Intel Xeon).", "single points in VASP, in rev-vdW-DF2, optB88-vdW, BEEF-vdW, with spin, 12 runs (32 to 78 atoms): 3,643 to 11,523 s each on 32 vCPUs (AMD EPYC, Intel Xeon).", "single points in VASP, in r²SCAN+rVV10, with spin, 6 runs (32 to 78 atoms): 7,361 to 16,717 s each on 32 vCPUs (AMD EPYC, Intel Xeon).", "search over packings with the learned potential PET-MAD-S and D3, 2 runs (39 atoms): 155 to 233 s each on 16 vCPUs (Intel Xeon)."]}